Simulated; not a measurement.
{"material": "R-3m Sb₂Te₃(0001) on R-3m GeSb₂Te₄(0001)", "family": "junctions of semiconductors and insulators", "design": {"substrate": "GeSb2Te4", "film": "Sb2Te3", "fit": 1}, "method": "One abrupt interface between two stoichiometric slabs in vacuum, at 0 K, with the film strained to the substrate. Indices are on the axes of each space group's standard setting. Each crystal was relaxed beforehand in r²SCAN+rVV10 in VASP. The learned potential PET-MAD ranked its faces and endings, and with D3 chose the arrangement, and but for magnetic metals and some other magnets set the film's thinning and inner displacements and each slab's far face, which DFT holds as they are. r²SCAN+rVV10 in our DFT code (PAW, 480 eV, dipole correction) relaxed up to 6 Å on each side of the interface, and the same atoms of each slab alone, for up to three pairs of endings. The values are those of the pair with the highest work of separation less the cost of its two cuts, which is the potential's less what the bare slabs gain in DFT. Band edges are those of the unstrained bulk crystals in HSE06, plus any spin–orbit shift, lined up by the atoms' potentials in each slab's middle, and followed to the interface along any field there. The spin–orbit shifts of GeSb₂Te₄ and Sb₂Te₃ are HSE06's own, on that build. They're how far the whole zone's edges move, against the mean potential, when the coupling is turned on.", "check_against_measurements": {"summary": "The valence offsets were compared with published measurements on 103 pairs, whatever face was measured, and the conduction offsets on 40, many of them derived from measured gaps. They were 0.91 and 0.93 eV off (root mean square). Half of the valence offsets were within 0.38 eV, but 19 missed by over 1 eV, and the worst by 3.9 eV. Sorted afterwards, those with a face that is said to be made neutral by a partly filled plane, or with a warning of a field, did no better than predicting no change, and those with a gap of over 6 eV were about 1.2 eV off. The work and the dipole are unchecked. About a fifth of the library was added after this comparison: most of its magnets, ordered alloys and semimetals, every crystal of over 24 atoms, and those with Pr, Nd or a noble gas.", "properties": {"valence offset": {"bar": "missed, with a mean error in a change of 0.92 eV, against a bar of 0.35 and 1.76 for predicting no change", "least_change_taken_as_resolved": "0.95 eV"}, "conduction offset": {"bar": "missed, with a mean error in a change of 0.70 eV, against a bar of 0.35 and 1.42 for predicting no change", "least_change_taken_as_resolved": "0.95 eV"}}}, "known_limit": "Our DFT code often warns that a k-mesh, which is shifted off Γ, lacks the crystal's symmetry. For 107 bulk crystals with that warning, the HSE06 gaps were within 0.1 eV of VASP's. Its effect on the slabs is untested.", "warnings": ["GeSb₂Te₄ is a small ordered cell, which stands for a crystal whose mixed atoms are usually disordered. Its gap and band edges may differ from a random one's by a few tenths of an eV.", "Nothing tests how far the two crystals would react in time, or whether this interface could be grown. Other faces, endings or oxygen contents can give very different values."], "caution": "Some of these results are doubtful; see the notes after them.", "substrate": {"formula": "GeSb2Te4", "space_group": "R-3m", "lattice_lengths_A": [4.26, 4.26, 41.25], "face": "(0001)", "cells_in_the_ending": 1, "outer_planes_before_relaxing": "Te, Sb at 1.7 Å", "on_the_relaxed_bare_face": "each element's outermost atom lies at a depth of 0.0 Å for Te, 1.7 Å for Sb and 5.4 Å for Ge", "hse06_gap_eV": 0.12, "r2scan_rvv10_gap_without_spin_orbit_coupling_eV": 0.31, "spin_orbit_coupling_included": true, "bare_ionisation_energy_eV": 4.6, "bare_electron_affinity_eV": 4.48}, "film": {"formula": "Sb2Te3", "space_group": "R-3m", "lattice_lengths_A": [4.282, 4.282, 31.137], "face": "(0001)", "cells_in_the_ending": 1, "outer_planes_before_relaxing": "Te, Sb at 1.7 Å", "on_the_relaxed_bare_face": "each element's outermost atom lies at a depth of 0.0 Å for Te and 1.7 Å for Sb", "note": "The lattice lengths are the unstrained crystal's, and the bare levels the strained film's.", "hse06_gap_eV": null, "r2scan_rvv10_gap_without_spin_orbit_coupling_eV": 0.32, "spin_orbit_coupling_included": true, "bare_ionisation_energy_eV": null, "bare_electron_affinity_eV": null}, "fit": "1 cell of Sb₂Te₃(0001) on 1 of GeSb₂Te₄(0001), with [11-20] along [1-210], in 15.7 Å² and 29 atoms; the film is strained by −0.5% and −0.5% in the plane and +0.5% along its normal", "values": {"valence_offset_eV": null, "conduction_offset_eV": null, "work_of_separation_J_per_m2": 0.34, "shortest_distance_across_A": 3.9, "interface_dipole_eV": 0.01, "alignment": null}, "standard_errors": {}, "definitions": {"valence_offset_eV": "The film's valence edge less the substrate's.", "conduction_offset_eV": "The film's conduction edge less the substrate's.", "work_of_separation_J_per_m2": "The energy to part the interface into two relaxed slabs, with the film still strained.", "shortest_distance_across_A": "The shortest distance between an atom of the substrate and one of the film.", "interface_dipole_eV": "How far joining raises the film's levels against the substrate's, from where a common vacuum level puts them."}, "search": ["the learned potential PET-MAD, with D3's dispersion, relaxed 32 placings, and has a work of separation of 0.34 J/m² for this one", "GeSb₂Te₄ ends, before relaxing and in one cell of its face, in Te, Sb at 1.7 Å", "Sb₂Te₃ ends, before relaxing and in one cell of its face, in Te, Sb at 1.7 Å"], "other_endings": [], "bonding": "shortest distance across 3.90 Å (Te–Te, the film's atom first); contacts within 1.17 times their covalent radii and 0.7 Å of both atoms' shortest: none", "structure": {"cell_A": [[4.26, 0.0, 0.0], [-2.13, 3.689, 0.0], [0.0, 0.0, 69.12]], "symbols": "Te Sb Te Ge Te Sb Te Te Sb Te Ge Te Sb Te Te Sb Te Sb Te Te Sb Te Sb Te Te Sb Te Sb Te", "substrate_atoms": 14, "positions_from_the_learned_potential_A": [[0.0, 2.46, 6.66], [2.14, 1.23, 8.36], [0.0, 0.0, 10.37], [-0.0, 2.46, 12.02], [2.13, 1.23, 13.71], [2.13, 3.69, 15.72], [-0.0, 2.46, 17.42], [2.13, 1.23, 20.38], [0.0, 0.0, 22.08], [0.0, 2.46, 24.09], [2.13, 1.23, 25.77], [-0.0, 0.0, 27.43], [-0.0, 2.46, 29.45], [2.12, 1.23, 31.14], [2.14, 1.22, 62.46], [0.01, 2.45, 60.76], [2.13, 3.68, 58.78], [2.13, 1.22, 56.8], [0.0, 2.45, 55.09], [2.13, 3.68, 52.05], [2.13, 1.22, 50.34], [0.0, 2.45, 48.35], [2.13, 3.68, 46.37], [2.13, 1.22, 44.66], [0.0, 2.45, 41.62], [2.13, 3.68, 39.91], [2.13, 1.22, 37.93], [0.0, 2.45, 35.95], [2.13, 3.69, 34.24]], "relaxed_positions_A": [[0.0, 2.46, 6.66], [2.14, 1.23, 8.36], [0.0, 0.0, 10.37], [0.0, 2.46, 12.02], [2.13, 1.23, 13.71], [2.13, 3.69, 15.72], [0.0, 2.46, 17.42], [2.13, 1.23, 20.38], [0.0, 0.0, 22.08], [0.0, 2.46, 24.09], [2.13, 1.23, 25.77], [0.01, -0.01, 27.46], [-0.02, 2.47, 29.46], [2.14, 1.22, 31.17], [2.14, 1.22, 62.45], [0.01, 2.45, 60.75], [2.14, 3.68, 58.77], [2.14, 1.22, 56.79], [0.01, 2.45, 55.08], [2.14, 3.68, 52.04], [2.14, 1.22, 50.33], [0.01, 2.45, 48.35], [2.14, 3.68, 46.36], [2.14, 1.22, 44.66], [0.01, 2.45, 41.61], [2.14, 3.68, 39.9], [2.13, 1.22, 37.91], [0.01, 2.45, 35.92], [2.13, 3.69, 34.21]], "largest_force_eV_per_A": 0.024}, "notes_on_the_results": {"warnings": ["Spin–orbit coupling may close or invert GeSb₂Te₄'s gap, so its edges may be out by a few tenths of an eV.", "Over the whole zone, and with spin–orbit coupling, HSE06 leaves Sb₂Te₃ next to no gap, so it has no band edges to line up.", "The comparison with measurements had no search of the whole zone, and took every spin–orbit shift from r²SCAN, so it doesn't test how the edges of GeSb₂Te₄ are found here."], "why_null": "Values of hse06_gap_eV, bare_ionisation_energy_eV, bare_electron_affinity_eV, valence_offset_eV, conduction_offset_eV and alignment that aren't known to be sound are left out."}, "run_times": ["structure search with the learned potential PET-MAD and D3 (29 atoms): 56 s on 16 vCPUs (AMD EPYC).", "r²SCAN+rVV10 potentials and edges of a bulk crystal in our DFT code, 2 runs (5 to 7 atoms): 5 to 18 s each on 16 vCPUs (AMD EPYC, Intel Xeon).", "HSE06 band edges of a bulk crystal in our DFT code, 2 runs (5 to 7 atoms): 10 to 31 s each on 16 vCPUs (AMD EPYC).", "r²SCAN+rVV10 relaxation of a slab in our DFT code, 3 runs (14 to 29 atoms): 13 to 50 s each on 16 vCPUs (AMD EPYC).", "r²SCAN+rVV10 single point of a slab in our DFT code, 3 runs (14 to 29 atoms): 15 to 30 s each on 16 vCPUs (AMD EPYC, Intel Xeon).", "HSE06 band edges of GeSb₂Te₄, at listed points and over the zone, in our DFT code (7 atoms): 35 s on 16 vCPUs (Intel Xeon).", "HSE06 band edges of GeSb₂Te₄ over the zone, without and with spin–orbit coupling, each started from r²SCAN, in our DFT code (7 atoms): 131 s on 16 vCPUs (Intel Xeon).", "HSE06 band edges of Sb₂Te₃, at listed points and over the zone, in our DFT code (5 atoms): 10 s on 16 vCPUs (AMD EPYC).", "HSE06 band edges of Sb₂Te₃ over the zone, without and with spin–orbit coupling, each started from r²SCAN, in our DFT code (5 atoms): 398 s on 16 vCPUs (Intel Xeon)."]}